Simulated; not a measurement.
{"title": "Ordered monolayers of R–PO(OH)₂ (R = 11-aminoundecyl) on bare GaN(10-10)", "method": "Plane-wave PAW DFT in VASP 6.6.1, at 0 K with no vibrations. rev-vdW-DF2 relaxed the structures, and r²SCAN+rVV10, optB88-vdW and BEEF-vdW are single points on those. The three vdW-DFs use VASP's recommended PAW datasets at 500 eV, and r²SCAN+rVV10 harder ones at 600 eV. The single points have real-space projectors, a dipole correction and on a metal a finer mesh of k-points than the relaxations. Smearing is Gaussian, of 0.15 eV on a metal and otherwise 0.03, and energies are extrapolated to none. At each density, rigid molecules with extended chains were packed from random starts, the learned potential PET-MAD-S with D3 relaxed and varied the best of those, and DFT relaxed the lowest few. The free molecule is the lowest of up to four conformers, with its chain extended. A second search on the potential began from the lowest arrangements of the heads and their protons that it had found with ethyl tails.", "known_errors": "This kind of calculation missed our marks against measured monolayers, each of which was compared at its measured density, or else at the one with the lowest energy per molecule. For 33 layers the change of work function was off by 0.5 to 0.6 eV (69 to 87%, by the functional), mostly too negative, which is about as poor as guessing one value. Only 8 of those were measured from a clean face, and there rev-vdW-DF2 was off by 0.4 eV (56%). The tilts of 22 were off by 23° (109%), mostly too large. The thicknesses of 13 were off by 18%, and the densities of 18 by 19%, both mostly too small. The energies are unchecked. A second, harder search of 55 random layers found a packing over 0.1 eV lower for 3 of them, by up to 0.3 eV (16%). It moved their changes of work function, which depend strongly on the packing, by about 0.14 eV (12%) on average, and by up to 1.6 eV. Finer k-points moved 16 layers' energies by at most 0.02 eV (0.3% on average). The layer is a perfect crystal with at most three molecules in its cell, on a flat face. So small a cell can space the heads unevenly, which overstates a layer's crowding. A real layer has disordered chains, domains and pinholes, and may rebuild the face, as thiolates do on Cu, Ag and Au by binding adatoms. The search started from the stated form of the head, with acidic protons free to move, so another form may be lower. No barrier to forming the layer, or to its falling apart, was calculated. The energies leave out the entropy that a gas loses on binding, and any solvent, so they don't by themselves say which density forms. ", "face": {"name": "bare GaN(10-10)", "made": "The slab was cut from the bulk crystal, with 4 bilayers and a bare, relaxed back. The lowest 2 are held. It keeps the lattice constants of r²SCAN+rVV10, and was relaxed again in each layer's own cell."}, "molecule": {"formula": "C₁₁H₂₆NO₃P", "smiles": "OP(=O)(O)CCCCCCCCCCCN", "R": "11-aminoundecyl"}, "equation": "R–PO(OH)₂ → RPO₃H* + H*", "notation": "* marks what is on the face, and a negative energy is downhill from the clean face and the gas. The H* is on one of the face's anions. A tilt is from the face's normal, and the thickness runs from the clean face's highest atom to each molecule's highest, both other than H, and is averaged over the cell's molecules. The change of work function is that of the vacuum level over the face, against that under the slab. It leaves out band bending.", "layers": [{"molecules_per_nm²": 4.06, "area_per_molecule_Å²": 24.7, "molecules_in_the_cell": 2, "k_points": "2×3", "energy_of_the_equation_per_molecule_eV": {"rev-vdW-DF2": -5.22, "r²SCAN+rVV10": -5.58, "optB88-vdW": -5.8, "BEEF-vdW": -4.71}, "energy_per_area_in_rev-vdW-DF2_eV_per_nm²": -21.2, "change_of_work_function_eV": {"rev-vdW-DF2": 0.26, "r²SCAN+rVV10": 0.37, "optB88-vdW": 0.29, "BEEF-vdW": 0.46}, "tilt_of_each_tail_degrees": [44, 43], "thickness_Å": 14.1, "gauche_bonds_within_the_cell's_tails": 0, "each_molecule's_bonds_to_the_face_Å": ["O–Ga 1.85, O–Ga 1.86", "O–Ga 1.86"], "packings_relaxed_with_the_potential": 480, "DFT's_other_packings_above_it_eV_per_molecule": [0.08, 0.11], "notes_on_the_results": {"doubts": ["Protons moved as it relaxed. In each cell the molecules have given 3 to the face, where by the equation they give 2. The values are of the relaxed structure."]}}, {"molecules_per_nm²": 3.04, "area_per_molecule_Å²": 32.9, "molecules_in_the_cell": 1, "k_points": "3×3", "energy_of_the_equation_per_molecule_eV": {"rev-vdW-DF2": -6.02, "r²SCAN+rVV10": -6.47, "optB88-vdW": -6.58, "BEEF-vdW": -5.51}, "energy_per_area_in_rev-vdW-DF2_eV_per_nm²": -18.3, "change_of_work_function_eV": {"rev-vdW-DF2": -0.26, "r²SCAN+rVV10": -0.14, "optB88-vdW": -0.24, "BEEF-vdW": -0.06}, "tilt_of_each_tail_degrees": [59], "thickness_Å": 11.2, "gauche_bonds_within_the_cell's_tails": 0, "each_molecule's_bonds_to_the_face_Å": ["O–Ga 1.85, O–Ga 1.85"], "packings_relaxed_with_the_potential": 240, "DFT's_other_packings_above_it_eV_per_molecule": [0.07, 0.13], "notes_on_the_results": {"doubts": ["Protons moved as it relaxed. In each cell the molecules have given 2 to the face, where by the equation they give 1. The values are of the relaxed structure."]}}, {"molecules_per_nm²": 2.43, "area_per_molecule_Å²": 41.1, "molecules_in_the_cell": 2, "k_points": "1×3", "energy_of_the_equation_per_molecule_eV": {"rev-vdW-DF2": -5.93, "r²SCAN+rVV10": -6.35, "optB88-vdW": -6.47, "BEEF-vdW": -5.51}, "energy_per_area_in_rev-vdW-DF2_eV_per_nm²": -14.4, "change_of_work_function_eV": {"rev-vdW-DF2": 0.51, "r²SCAN+rVV10": 0.63, "optB88-vdW": 0.53, "BEEF-vdW": 0.68}, "tilt_of_each_tail_degrees": [64, 65], "thickness_Å": 9.4, "gauche_bonds_within_the_cell's_tails": 0, "each_molecule's_bonds_to_the_face_Å": ["O–Ga 1.84, O–Ga 1.86", "O–Ga 1.85, O–Ga 1.87"], "packings_relaxed_with_the_potential": 479, "DFT's_other_packings_above_it_eV_per_molecule": [0.12, 0.2], "notes_on_the_results": {"doubts": ["Protons moved as it relaxed. In each cell the molecules have given 4 to the face, where by the equation they give 2. The values are of the relaxed structure."]}}], "between_the_densities": {"molecules_per_nm²_with_the_lowest_energy_per_molecule": {"rev-vdW-DF2": 3.04, "r²SCAN+rVV10": 3.04, "optB88-vdW": 3.04, "BEEF-vdW": 2.43}, "one_density_is_within_0.05_eV_of_the_lowest_in_every_method": true, "energy_of_each_added_molecule_eV": {"from 2.43 to 3.04 per nm²": {"rev-vdW-DF2": -6.4, "r²SCAN+rVV10": -6.9, "optB88-vdW": -7.0, "BEEF-vdW": -5.5}, "from 3.04 to 4.06 per nm²": {"rev-vdW-DF2": -2.8, "r²SCAN+rVV10": -2.9, "optB88-vdW": -3.5, "BEEF-vdW": -2.3}}, "note": "An added molecule's energy is a small difference between two layers, which magnifies their errors several times."}, "structure_of_one_layer": {"molecules_per_nm²": 4.06, "cell_Å": [[-8.053, 1.516, 0.0], [-0.323, -6.063, 0.0], [0.0, 0.0, 48.0]], "atoms_Å": ["Ga -1.47 -0.62 1.25 held", "N -2.65 -5.10 1.00 held", "Ga -1.55 -3.80 1.80 held", "N -2.48 -2.09 1.88 held", "Ga -0.33 -6.04 3.78 held", "N -1.26 -4.34 3.73 held", "Ga -8.21 -1.52 4.62 held", "N -1.09 -1.32 4.65 held", "Ga -6.99 -3.78 6.51", "N -7.91 -2.07 6.49", "Ga -1.56 -3.78 7.40", "N -2.49 -2.06 7.46", "Ga -8.07 1.52 9.28", "N -1.27 -4.35 9.23", "Ga -0.17 -3.07 10.19", "N -3.90 -2.82 10.16", "Ga -7.06 -3.65 1.25 held", "N -7.91 -2.07 1.00 held", "Ga -6.81 -0.77 1.80 held", "N -7.74 0.94 1.88 held", "Ga -5.59 -3.01 3.78 held", "N -6.52 -1.31 3.73 held", "Ga -5.42 -0.00 4.62 held", "N -6.68 -4.35 4.65 held", "Ga -4.19 -2.26 6.51", "N -5.12 -0.55 6.50", "Ga -6.82 -0.76 7.43", "N -7.76 0.96 7.43", "Ga -5.60 -3.02 9.28", "N -6.52 -1.32 9.29", "Ga -5.41 -0.01 10.23", "N -1.08 -1.35 10.19", "Ga -4.27 -2.13 1.25 held", "N -5.12 -0.56 1.00 held", "Ga -4.02 0.75 1.80 held", "N -5.27 -3.61 1.88 held", "Ga -2.80 -1.50 3.78 held", "N -3.73 0.21 3.73 held", "Ga -2.95 -4.55 4.62 held", "N -3.88 -2.83 4.65 held", "Ga -1.40 -0.75 6.51", "N -2.66 -5.10 6.48", "Ga -4.35 -5.30 7.44", "N -5.28 -3.58 7.43", "Ga -2.80 -1.48 9.31", "N -3.71 0.22 9.31", "Ga -2.95 -4.50 10.21", "N -6.67 -4.38 10.13", "O -10.18 3.00 11.99", "P -8.77 2.88 12.66", "O -7.72 3.72 11.86", "O -8.39 1.41 12.75", "C -8.89 3.72 14.25", "C -7.68 3.44 15.15", "C -7.88 2.23 16.05", "C -6.66 1.92 16.91", "C -6.85 0.70 17.82", "C -5.66 0.45 18.74", "C -5.86 -0.75 19.67", "C -4.68 -0.97 20.62", "C -4.85 -2.16 21.56", "C -3.64 -2.35 22.47", "C -3.75 -3.56 23.39", "N -2.52 -3.71 24.20", "H -6.43 1.99 11.12", "H -8.96 4.79 13.99", "H -9.83 3.43 14.74", "H -7.49 4.33 15.78", "H -6.76 3.32 14.54", "H -8.13 1.34 15.44", "H -8.76 2.40 16.71", "H -5.79 1.75 16.25", "H -6.42 2.80 17.53", "H -7.03 -0.19 17.19", "H -7.77 0.84 18.42", "H -5.48 1.36 19.35", "H -4.75 0.30 18.14", "H -6.79 -0.61 20.26", "H -6.02 -1.66 19.07", "H -4.53 -0.05 21.22", "H -3.75 -1.09 20.03", "H -5.76 -2.04 22.17", "H -5.01 -3.08 20.95", "H -3.48 -1.45 23.09", "H -2.73 -2.46 21.85", "H -3.98 -4.46 22.78", "H -4.60 -3.43 24.08", "H -1.71 -3.87 23.59", "H -2.59 -4.53 24.81", "O -5.32 -4.28 12.64", "P -5.46 -5.69 13.15", "O -5.37 -6.73 11.94", "O -6.83 -5.96 13.91", "C -4.21 -6.18 14.35", "C -4.51 -7.42 15.22", "C -3.41 -7.60 16.27", "C -3.62 -8.79 17.21", "C -2.47 -8.97 18.20", "C -2.64 -10.17 19.13", "C -1.44 -10.41 20.05", "C -1.63 -11.62 20.96", "C -0.45 -11.89 21.90", "C -0.69 -13.13 22.75", "C 0.43 -13.45 23.74", "N 0.15 -14.74 24.40", "H -7.60 -5.43 13.49", "H -3.27 -6.31 13.80", "H -4.09 -5.30 15.00", "H -4.58 -8.32 14.58", "H -5.49 -7.31 15.71", "H -3.34 -6.67 16.88", "H -2.43 -7.69 15.77", "H -4.57 -8.66 17.76", "H -3.74 -9.71 16.61", "H -2.35 -8.05 18.80", "H -1.52 -9.08 17.63", "H -2.82 -11.08 18.52", "H -3.56 -10.04 19.74", "H -0.53 -10.55 19.43", "H -1.26 -9.50 20.66", "H -1.81 -12.52 20.34", "H -2.55 -11.48 21.57", "H 0.47 -12.02 21.30", "H -0.27 -11.01 22.55", "H -0.83 -14.01 22.10", "H -1.64 -13.02 23.31", "H 0.54 -12.60 24.45", "H 1.39 -13.54 23.20", "H -0.76 -14.71 24.86", "H 0.85 -14.95 25.11", "H -4.11 -2.57 11.15", "H -1.12 -1.03 11.18"]}, "run_times": ["rev-vdW-DF2 relaxation of a molecule in VASP, with the learned potential PET-MAD-S choosing the steps, 4 runs (42 atoms): 250 to 518 s each on 32 vCPUs (AMD EPYC, Intel Xeon).", "single points of a molecule in VASP, in rev-vdW-DF2, optB88-vdW, BEEF-vdW (42 atoms): 497 s on 32 vCPUs (AMD EPYC).", "single points of a molecule in VASP, in r²SCAN+rVV10 (42 atoms): 528 s on 32 vCPUs (Intel Xeon).", "search over packings with the learned potential PET-MAD-S and D3, 20 runs (74 to 164 atoms): 721 to 2,373 s each on 32 vCPUs (AMD EPYC, Intel Xeon).", "rev-vdW-DF2 relaxation in VASP, with the learned potential PET-MAD-S choosing the steps, 12 runs (74 to 164 atoms): 371 to 2,666 s each on 32 vCPUs (AMD EPYC, Intel Xeon).", "rev-vdW-DF2 relaxation in VASP, with the learned potential PET-MAD-S choosing the steps, 6 runs (32 to 48 atoms): 432 to 972 s each on 16 vCPUs (AMD EPYC, Intel Xeon).", "single points in VASP, in rev-vdW-DF2, optB88-vdW, BEEF-vdW, 4 runs (74 to 164 atoms): 546 to 3,600 s each on 32 vCPUs (AMD EPYC, Intel Xeon).", "single points in VASP, in r²SCAN+rVV10, 6 runs (32 to 164 atoms): 1,507 to 9,610 s each on 32 vCPUs (AMD EPYC, Intel Xeon).", "single points in VASP, in rev-vdW-DF2, with spin, 3 runs (74 to 164 atoms): 380 to 1,531 s each on 32 vCPUs (AMD EPYC).", "single points in VASP, in rev-vdW-DF2, optB88-vdW, BEEF-vdW, 2 runs (32 to 48 atoms): 788 to 1,329 s each on 16 vCPUs (AMD EPYC, Intel Xeon).", "search over packings with the learned potential PET-MAD-S and D3, 10 runs (45 to 74 atoms): 197 to 744 s each on 16 vCPUs (AMD EPYC, Intel Xeon)."]}